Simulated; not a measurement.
{"property": "local vibrational modes of a defect", "host": "monoclinic ZrO₂", "formula": "ZrO2", "defect": "N on a site of O paired with Si on a site of Zr", "symbol": "N_O–Si_Zr", "charge": "+2", "space_group_of_the_host": "P2_1/c", "series": ["Local modes of N on a site of O paired with another defect, in monoclinic ZrO₂", "Local modes of N_O–Si_Zr in monoclinic ZrO₂, by charge", "Local modes of N_O–Si_Zr(+2) across hosts"], "method": "Every value is calculated by DFT, and not measured, in the plane-wave PAW program VASP 6.6.1, and is in the meta-GGA r²SCAN unless it's under another method's name. The cell has 72 sites, on the lattice of r²SCAN in our DFT code, with one mean-value k-point, a cutoff of 500 eV and the PAW files N_GW_new, O_GW_new, Si and Zr_sv_GW. Its charge has a uniform background, and its forces no correction for that. Each run began with a rough one in PBEsol, from neutral atoms, whose mismatch in charge can set off a BRMIX warning there. The form and spin that it starts from were the lowest at this charge in HSE06, in a search of many sites, shapes and spins in our DFT code, on an earlier build, in which this charge is stable for some Fermi levels. That leaves out states whose carrier spreads into the host's bands. Such a search misses a lower form in about 4% of cases. r²SCAN relaxed that start, and moved each light atom (N#1 and Si#2) by ±0.02 Å along three axes. The other force constants began as the perfect supercell's in r²SCAN, with guessed springs for new bonds. Those that a local mode needs were then calculated, by further moves along it, until at least 95% of it lay along calculated moves. That analysis is by our own code. To compare methods, the screened hybrid HSE06 and the GGAs PBEsol and RPBE were each set to relax the defect in that cell, and to move it there along the highest of those modes, up to three (only the highest of a degenerate set), allowing for a small change in their shape. All keep that one lattice. Each method's own would change its values. There is no dispersion term, spin–orbit coupling, temperature or zero-point expansion of the lattice.", "lab_check": "For modes of heavier atoms, r²SCAN passed a check against 45 measured lines in semiconductors, with none in an oxide. It found no mode for one. Its harmonic values of the rest were 2.0% off on average and 9% at worst, and its changes between defects in one host were 8% off, with the right sign in 269 of the 270 that were over 3%. HSE06 was about 2% off, and PBEsol and RPBE 3 to 4% too low. Over both H and heavier atoms, 45 isotope shifts were 4.6% off. Most of the measured lines were read in abstracts, reviews and tables, and no mode in a gap of the host's bands was among them.", "known_error": "In 95 defects in oxides, nitrides and other crystals with wide gaps, a cell of about twice this size changed local modes by 0.5% on average and 2.6% at most, but for one that relaxed otherwise. A 2×2×2 k-mesh changed those of about 120 defects by 0.2% on average and 3% at most. Harder PAW files at 950 eV changed 115 defects' modes by 0.5% on average and 7% at most. Moving every atom changed three defects' by at most 0.2%. A mode near a band's edge can count as local in one cell and not in another, and one can be missed if it's weakly localised, above all in a gap, or if it lies mostly on a displaced neighbour. Under 1,000 cm⁻¹ HSE06's values, which come from its forces, are now and then rough. ", "definitions": "A local mode here lies outside the perfect crystal's phonon bands (over 1% above their top, or in a gap and 2.5% clear of them), and has at least 30% of its kinetic energy on the light atoms and their neighbours. The defect's other atoms may have modes of their own, which are given apart, and only where they were calculated and lie over 2% above the bands. The point group is that of the atoms within about 3 Å of the defect, to 0.05 Å. Modes that it makes degenerate are given as one, at their mean, since the cell's shape and its k-points can split them, and can lower the point group too. Wavenumbers are harmonic unless they're called anharmonic, and are for each element's commonest isotope. Whether a mode shows in infrared absorption or Raman scattering isn't calculated. A light atom's force constants and own wavenumbers are with every other atom held, along its three principal axes, and aren't lines of a spectrum. Its quartiles are those of the wavenumbers among which its kinetic energy along that axis is shared once all atoms move. Inside the host's bands these are rough, since they rest mostly on the perfect crystal's force constants, and are no sharp lines. A small v is a vacancy.", "notes": ["In the search this charge was stable over less than 0.15 eV of Fermi levels in HSE06, so it may not occur in equilibrium."], "structure_in_r²SCAN": {"shape": "One N lies between the sites, with 1 O at 1.37 Å, 1 Si at 1.83 Å and 1 Zr at 2.26 Å. One Si lies 0.60 Å from a 7-fold site of Zr, with 4 O at 1.71 to 1.79 Å and 1 N at 1.83 Å. A 3-fold site of O is empty, 1.29 Å from the N and 2.56 Å from the Si. Those two atoms are 1.83 Å apart.", "point_group": "C1", "atoms_Å": {"N#1": "0.000 0.000 0.000", "Si#2": "-1.145 -0.665 -1.270", "O#3": "-0.078 -0.834 1.085", "O#4": "0.125 -1.756 -1.619", "O#5": "-1.549 0.805 -2.062", "O#6": "-2.230 -1.345 -0.110", "O#7": "-2.062 -1.478 -2.579", "Zr#8": "1.713 0.159 1.462"}, "largest_force_left_eV/Å": 0.01}, "electrons_in_r²SCAN": {"net_spin_μB": 1, "moments_in_the_atoms'_spheres_μB": {"N#1": 0.59, "O#3": 0.13}, "least_gap_within_one_spin_at_the_k_point_eV": 3.42, "energies_of_other_net_spins_above_it_unrelaxed_eV": {"3 μB": 4.46}}, "top_of_the_host's_phonon_bands_in_r²SCAN": "806 cm⁻¹, from the force constants of a perfect cell of 144 sites. Those lack the long-range field of the longest longitudinal optical waves, which may lie higher, or in a gap. Without that field a gap among the optical bands can also close, and a mode in it then isn't listed.", "local_modes": [{"r²SCAN_wavenumber_cm⁻¹": 1057, "degeneracy": 1, "lies": "31% above the host's phonon bands", "motion": "It mainly stretches O#3–N#1.", "shares_of_its_kinetic_energy": {"N#1": 0.5, "O#3": 0.48}, "moves_for_a_longest_of_1": {"N#1": "-0.06 0.50 -0.86", "Si#2": "0.06 0.05 0.02", "O#3": "-0.16 -0.60 0.68"}, "changes_of_bonds_with_those_moves": {"N#1–O#3": 1.9, "N#1–Si#2": -0.52, "N#1–Zr#8": 0.58}, "isotopes_in_r²SCAN": [{"change": "¹⁵N in place of ¹⁴N at N#1", "wavenumber_cm⁻¹": 1039, "shift_cm⁻¹": -17.6}, {"change": "¹⁸O in place of ¹⁶O at O#3", "wavenumber_cm⁻¹": 1028, "shift_cm⁻¹": -28.5}], "by_method_cm⁻¹": {"r²SCAN": 1057, "HSE06": 1138, "PBEsol": 1084, "RPBE": 1039}, "methods'_range_as_%_of_their_mean": 9.2}], "light_atoms_in_r²SCAN": [{"atom": "N#1", "neighbours_Å": {"O#3": 1.371, "Si#2": 1.835, "Zr#8": 2.258}, "principal_axes": [{"axis": "0.25 -0.31 0.92", "force_constant_eV/Å²": 33.5, "own_wavenumber_cm⁻¹": 806, "quartiles_cm⁻¹": [340, 800, 1060]}, {"axis": "0.64 0.77 0.08", "force_constant_eV/Å²": 22.1, "own_wavenumber_cm⁻¹": 656, "quartiles_cm⁻¹": [410, 720, 770]}, {"axis": "0.73 -0.57 -0.39", "force_constant_eV/Å²": 7.95, "own_wavenumber_cm⁻¹": 393, "quartiles_cm⁻¹": [320, 390, 440]}]}, {"atom": "Si#2", "neighbours_Å": {"O#4": 1.711, "O#5": 1.717, "O#6": 1.727, "O#7": 1.793, "N#1": 1.835}, "principal_axes": [{"axis": "-0.37 0.69 -0.62", "force_constant_eV/Å²": 34.8, "own_wavenumber_cm⁻¹": 581, "quartiles_cm⁻¹": [370, 560, 720]}, {"axis": "0.89 0.45 -0.03", "force_constant_eV/Å²": 30.1, "own_wavenumber_cm⁻¹": 541, "quartiles_cm⁻¹": [310, 530, 680]}, {"axis": "-0.25 0.57 0.79", "force_constant_eV/Å²": 29.5, "own_wavenumber_cm⁻¹": 536, "quartiles_cm⁻¹": [360, 510, 630]}]}], "bonds_by_method_Å": {"N#1–O#3": {"r²SCAN": 1.371, "HSE06": 1.351, "PBEsol": 1.358, "RPBE": 1.377}, "mean from Si#2 to O#4, O#5 and O#6": {"r²SCAN": 1.718, "HSE06": 1.714, "PBEsol": 1.732, "RPBE": 1.732}}, "host_crystal": {"primitive_cell_Å": ["5.1534 0.0000 -0.0098", "0.0000 5.2249 0.0000", "-0.8617 0.0000 5.2606"], "supercell_matrices": {"72 sites": [[-1, 1, 1], [-1, -1, 1], [1, 0, 2]]}}, "run_times": ["r²SCAN relaxation, force constants and local modes, in VASP, in the small cell (72 atoms): 5,054 s on 16 vCPUs (Intel Xeon).", "HSE06 relaxation and displacements, in VASP, in the small cell (72 atoms): 8,259 s on 32 vCPUs (AMD EPYC).", "PBEsol relaxation and displacements, in VASP, in the small cell (72 atoms): 1,405 s on 16 vCPUs (AMD EPYC).", "RPBE relaxation and displacements, in VASP, in the small cell (72 atoms): 925 s on 16 vCPUs (Intel Xeon).", "r²SCAN single point at another spin, in VASP, in the small cell (72 atoms): 280 s on 16 vCPUs (Intel Xeon)."]}